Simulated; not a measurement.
{"material": "Ia-3 Sc₂O₃(100) on R-3m BaSiF₆(10-10)", "family": "junctions of semiconductors and insulators", "design": {"substrate": "BaSiF6", "film": "Sc2O3", "fit": 1}, "method": "One abrupt interface between two stoichiometric slabs in vacuum, at 0 K, with the film strained to the substrate. Indices are on the axes of each space group's standard setting. Each crystal was relaxed beforehand in r²SCAN+rVV10 in VASP. The learned potential PET-MAD ranked its faces and endings, and with D3 chose the arrangement, and but for magnetic metals and some other magnets set the film's thinning and inner displacements and each slab's far face, which DFT holds as they are. r²SCAN+rVV10 in our DFT code (PAW, 480 eV, dipole correction) relaxed up to 6 Å on each side of the interface, and the same atoms of each slab alone, for up to three pairs of endings. The values are those of the pair with the highest work of separation less the cost of its two cuts, which is the potential's less what the bare slabs gain in DFT. Band edges are those of the unstrained bulk crystals in HSE06, plus any spin–orbit shift from r²SCAN in VASP, lined up by the atoms' potentials in each slab's middle, and followed to the interface along any field there.", "check_against_measurements": {"summary": "The valence offsets were compared with published measurements on 103 pairs, whatever face was measured, and the conduction offsets on 40, many of them derived from measured gaps. They were 0.91 and 0.93 eV off (root mean square). Half of the valence offsets were within 0.38 eV, but 19 missed by over 1 eV, and the worst by 3.9 eV. Sorted afterwards, those with a face that is said to be made neutral by a partly filled plane, or with a warning of a field, did no better than predicting no change, and those with a gap of over 6 eV were about 1.2 eV off. The work and the dipole are unchecked. About a fifth of the library was added after this comparison: most of its magnets, ordered alloys and semimetals, every crystal of over 24 atoms, and those with Pr, Nd or a noble gas.", "properties": {"valence offset": {"bar": "missed, with a mean error in a change of 0.92 eV, against a bar of 0.35 and 1.76 for predicting no change", "least_change_taken_as_resolved": "0.95 eV"}, "conduction offset": {"bar": "missed, with a mean error in a change of 0.70 eV, against a bar of 0.35 and 1.42 for predicting no change", "least_change_taken_as_resolved": "0.95 eV"}}}, "warnings": ["Only those faces of Sc₂O₃ that have small cells were tried, so it may have one of lower energy.", "Nothing tests how far the two crystals would react in time, or whether this interface could be grown. Other faces, endings or oxygen contents can give very different values."], "caution": "Some of these results are doubtful; see the notes after them.", "substrate": {"formula": "BaSiF6", "space_group": "R-3m", "lattice_lengths_A": [7.131, 7.131, 6.939], "face": "(10-10)", "cells_in_the_ending": 1, "outer_planes_before_relaxing": "F, F₂ at 0.7 Å, BaSi at 1.4 Å, F₃ at 2.1 Å", "on_the_relaxed_bare_face": "each element's outermost atom lies at a depth of 0.0 Å for F, 1.3 Å for Si and 1.4 Å for Ba", "hse06_gap_eV": 10.32, "r2scan_rvv10_gap_without_spin_orbit_coupling_eV": 8.84, "spin_orbit_coupling_included": true, "bare_ionisation_energy_eV": 10.54, "bare_electron_affinity_eV": 0.22}, "film": {"formula": "Sc2O3", "space_group": "Ia-3", "lattice_lengths_A": [9.841, 9.841, 9.841], "face": "(100)", "cells_in_the_ending": 1, "outer_planes_before_relaxing": "O, Sc₂ at 1.2 Å, Sc₂ at 1.5 Å, O₇ at 2.3 Å (the cut goes through a plane of O₈, and leaves it partly filled, with O)", "on_the_relaxed_bare_face": "each element's outermost atom lies at a depth of 0.0 Å for O and 1.2 Å for Sc", "note": "The lattice lengths are the unstrained crystal's, and the bare levels the strained film's.", "hse06_gap_eV": 5.69, "r2scan_rvv10_gap_without_spin_orbit_coupling_eV": 4.42, "spin_orbit_coupling_included": false, "bare_ionisation_energy_eV": 6.36, "bare_electron_affinity_eV": 0.68}, "fit": "1 cell of Sc₂O₃(100) on 2 of BaSiF₆(10-10), with [001] along [1-213], in 99.0 Å² and 304 atoms; the film is strained by +2.5% and −0.3% in the plane and −0.9% along its normal", "values": {"valence_offset_eV": 3.6, "conduction_offset_eV": -1.03, "work_of_separation_J_per_m2": 0.95, "shortest_distance_across_A": 2.14, "interface_dipole_eV": -0.58, "alignment": "straddling (type I), with the lower conduction edge in Sc₂O₃ and the higher valence edge in Sc₂O₃"}, "standard_errors": {}, "definitions": {"valence_offset_eV": "The film's valence edge less the substrate's.", "conduction_offset_eV": "The film's conduction edge less the substrate's.", "work_of_separation_J_per_m2": "The energy to part the interface into two relaxed slabs, with the film still strained.", "shortest_distance_across_A": "The shortest distance between an atom of the substrate and one of the film.", "interface_dipole_eV": "How far joining raises the film's levels against the substrate's, from where a common vacuum level puts them."}, "search": ["the learned potential PET-MAD, with D3's dispersion, relaxed 30 placings of 2 pairs of endings, and has a work of separation of 1.09 J/m² for this one", "BaSiF₆ ends, before relaxing and in one cell of its face, in F, F₂ at 0.7 Å, BaSi at 1.4 Å, F₃ at 2.1 Å", "Sc₂O₃ ends, before relaxing and in one cell of its face, in O, Sc₂ at 1.2 Å, Sc₂ at 1.5 Å, O₇ at 2.3 Å (the cut goes through a plane of O₈, and leaves it partly filled, with O)"], "other_endings": [], "bonding": "shortest distance across 2.14 Å (Sc–F, the film's atom first); contacts within 1.17 times their covalent radii and 0.7 Å of both atoms' shortest: Sc–F 7.1 per nm² at 2.14–2.59 Å, O–Ba 3.0 per nm² at 2.40–2.83 Å, Sc–Si 1.0 per nm² at 2.84 Å", "structure": {"cell_A": [[6.939, 7.131, 0.0], [-6.938, 7.131, 0.0], [0.0, 0.0, 53.76]], "symbols": "F F F Ba Si F F F F F F Ba Si F F F F F F Ba Si F F F F F F Ba Si F F F F F F Ba Si F F F F F F Ba Si F F F F F F Ba Si F F F F F F Ba Si F F F F F F Ba Si F F F F F F Ba Si F F F F F F Ba Si F F F F F F Ba Si F F F F F F Ba Si F F F F F F Ba Si F F F F F F Ba Si F F F F F F Ba Si F F F F F F Ba Si F F F F F F Ba Si F F F O Sc Sc Sc Sc O O O O O O O O O O O Sc Sc Sc Sc Sc Sc Sc Sc O O O O O O O O O O O O Sc Sc Sc Sc Sc Sc Sc Sc O O O O O O O O O O O O Sc Sc Sc Sc Sc Sc Sc Sc O O O O O O O O O O O O Sc Sc Sc Sc Sc Sc Sc Sc O O O O O O O O O O O O Sc Sc Sc Sc Sc Sc Sc Sc O O O O O O O O O O O O Sc Sc Sc Sc Sc Sc Sc Sc O O O O O O O O O O O O Sc Sc Sc Sc Sc Sc Sc Sc O O O O O O O O O O O Sc Sc Sc Sc O", "substrate_atoms": 144, "positions_from_the_learned_potential_A": [[4.62, 7.13, 6.85], [-0.24, 8.31, 7.51], [-0.24, 13.1, 7.51], [2.18, 7.13, 8.32], [5.69, 7.13, 8.14], [4.69, 5.93, 8.87], [-2.26, 8.33, 8.87], [0.15, 3.57, 8.97], [6.65, 7.14, 9.59], [2.2, 4.74, 9.51], [2.19, 2.39, 9.51], [-2.22, 10.7, 10.29], [1.2, 3.57, 10.25], [0.26, 2.37, 11.01], [0.26, 4.76, 11.01], [2.46, 7.13, 11.01], [2.27, 3.57, 11.57], [-2.48, 8.31, 11.68], [4.46, 5.95, 11.69], [6.92, 7.13, 12.35], [3.47, 7.13, 12.38], [2.47, 5.94, 13.06], [-4.47, 8.32, 13.06], [-2.16, 10.7, 13.06], [4.47, 7.13, 13.75], [-0.16, 11.88, 13.75], [-0.16, 9.51, 13.75], [2.31, 3.57, 14.44], [-1.16, 10.7, 14.44], [-2.16, 9.51, 15.12], [-2.16, 11.88, 15.12], [0.16, 7.13, 15.12], [-0.16, 10.7, 15.81], [-4.78, 8.32, 15.81], [2.16, 5.94, 15.81], [4.63, 7.13, 16.49], [1.16, 7.13, 16.49], [0.16, 5.94, 17.18], [0.16, 1.19, 17.18], [2.47, 3.57, 17.18], [2.16, 7.13, 17.87], [4.47, 4.75, 17.87], [-2.47, 9.51, 17.87], [0.0, 10.7, 18.55], [3.47, 3.57, 18.55], [-4.47, 9.51, 19.24], [2.47, 4.75, 19.24], [4.78, 7.13, 19.24], [-2.47, 10.7, 19.92], [-0.16, 8.32, 19.93], [-0.16, 13.07, 19.93], [2.28, 7.08, 20.66], [5.78, 7.11, 20.61], [4.79, 5.92, 21.29], [-2.18, 8.33, 21.26], [0.1, 3.63, 21.41], [6.81, 7.11, 21.97], [2.1, 4.75, 22.15], [2.03, 2.37, 22.11], [-2.49, 10.73, 22.96], [1.06, 3.58, 22.8], [0.0, 2.4, 23.43], [0.09, 4.76, 23.52], [2.92, 7.07, 23.38], [1.98, 3.48, 24.2], [-2.01, 8.14, 23.76], [5.03, 6.08, 23.93], [-6.66, 7.31, 24.76], [-3.07, 7.07, 24.37], [3.03, 5.61, 25.19], [-4.06, 8.29, 25.09], [-2.16, 7.09, 25.85], [-2.32, 7.13, 6.85], [-0.24, 1.18, 7.51], [-0.24, 5.97, 7.51], [-4.76, 7.13, 8.32], [-1.25, 7.13, 8.14], [-2.25, 5.93, 8.87], [4.68, 8.33, 8.87], [0.15, 10.7, 8.97], [-0.28, 7.14, 9.59], [2.2, 11.87, 9.51], [2.19, 9.52, 9.51], [-2.22, 3.57, 10.29], [1.2, 10.7, 10.25], [0.26, 9.5, 11.01], [0.26, 11.89, 11.01], [-4.48, 7.13, 11.01], [2.27, 10.7, 11.57], [4.46, 8.31, 11.68], [-2.48, 5.95, 11.69], [-0.01, 7.13, 12.35], [-3.47, 7.13, 12.38], [-4.47, 5.94, 13.06], [2.47, 8.32, 13.06], [-2.16, 3.57, 13.06], [-2.47, 7.13, 13.75], [-0.16, 4.75, 13.75], [-0.16, 2.38, 13.75], [2.31, 10.7, 14.44], [-1.16, 3.57, 14.44], [-2.16, 2.38, 15.12], [-2.16, 4.75, 15.12], [-6.78, 7.13, 15.12], [-0.16, 3.57, 15.81], [2.16, 8.32, 15.81], [-4.78, 5.94, 15.81], [-2.31, 7.13, 16.49], [-5.78, 7.13, 16.49], [0.16, 13.07, 17.18], [0.16, 8.32, 17.18], [2.47, 10.7, 17.18], [-4.78, 7.13, 17.87], [-2.47, 4.75, 17.87], [4.47, 9.51, 17.87], [0.0, 3.57, 18.55], [3.47, 10.7, 18.55], [2.47, 9.51, 19.24], [-4.47, 4.75, 19.24], [-2.16, 7.13, 19.24], [-2.47, 3.57, 19.92], [-0.16, 1.19, 19.93], [-0.16, 5.94, 19.93], [-4.61, 7.2, 20.49], [-1.16, 7.14, 20.62], [-2.17, 5.94, 21.28], [4.79, 8.29, 21.32], [0.06, 10.53, 22.62], [-0.16, 7.14, 21.97], [2.09, 11.76, 22.83], [2.12, 9.4, 22.86], [-2.35, 3.49, 22.57], [1.31, 10.57, 23.72], [0.54, 9.44, 24.75], [0.49, 11.75, 24.66], [-4.13, 7.06, 23.1], [2.65, 10.61, 24.86], [4.72, 8.42, 24.26], [-2.23, 5.73, 23.94], [0.46, 6.76, 25.49], [3.88, 7.03, 24.76], [-4.18, 6.02, 25.29], [2.8, 7.96, 25.61], [4.96, 6.95, 26.09], [5.05, 7.58, 46.91], [0.04, 3.98, 45.72], [3.52, 7.71, 45.75], [-0.34, 7.49, 45.4], [6.44, 7.29, 45.54], [1.68, 6.93, 45.28], [-0.35, 12.53, 44.89], [-0.6, 2.39, 44.96], [-2.22, 7.63, 44.93], [1.69, 3.85, 44.85], [3.19, 9.35, 44.77], [-3.89, 5.16, 44.74], [-5.7, 7.56, 44.45], [-0.13, 9.08, 44.36], [4.84, 7.32, 44.25], [-0.52, 5.55, 44.69], [4.82, 9.31, 43.47], [1.45, 12.75, 43.78], [-2.02, 9.01, 43.47], [1.51, 5.59, 43.57], [-2.48, 5.85, 43.72], [5.27, 5.48, 43.41], [1.68, 9.08, 43.46], [1.19, 2.18, 43.56], [1.32, 10.85, 42.61], [-3.93, 9.1, 42.62], [-1.96, 4.06, 42.64], [3.31, 5.68, 42.65], [-1.72, 7.51, 42.25], [1.14, 7.29, 42.36], [-0.42, 1.78, 42.26], [-0.21, 13.1, 42.2], [1.2, 4.01, 42.2], [-3.95, 5.92, 42.16], [3.28, 9.03, 42.07], [-1.81, 10.82, 42.34], [3.15, 3.84, 41.48], [-3.78, 3.96, 41.47], [-0.05, 11.26, 41.12], [2.91, 7.18, 41.12], [-0.55, 3.62, 41.13], [-3.55, 7.65, 41.12], [-0.3, 0.32, 40.77], [-0.31, 7.41, 40.77], [-5.27, 7.28, 40.07], [-0.16, 5.4, 40.1], [-0.46, 9.47, 40.1], [4.65, 7.59, 40.07], [-2.36, 3.77, 39.97], [1.74, 11.1, 39.97], [-3.69, 9.54, 39.97], [3.07, 5.33, 39.98], [1.5, 7.58, 39.6], [-0.16, 2.15, 39.62], [-2.12, 7.29, 39.6], [-0.46, 12.72, 39.62], [-2.04, 9.22, 38.7], [1.42, 5.66, 38.69], [4.89, 9.22, 38.7], [1.42, 12.79, 38.7], [4.65, 5.91, 38.68], [-1.8, 5.4, 38.71], [1.67, 1.83, 38.68], [1.18, 9.48, 38.71], [1.35, 3.73, 37.79], [3.0, 9.16, 37.77], [-1.97, 11.15, 37.79], [-3.62, 5.72, 37.77], [5.21, 7.54, 37.42], [-5.83, 7.34, 37.42], [-0.39, 8.9, 37.42], [-0.22, 5.98, 37.42], [1.19, 11.16, 37.32], [3.01, 5.9, 37.29], [-3.63, 8.97, 37.29], [-1.81, 3.72, 37.32], [3.16, 11.01, 36.6], [3.16, 3.87, 36.62], [-0.07, 4.13, 36.26], [-4.02, 7.18, 36.26], [-0.55, 10.74, 36.26], [3.4, 7.7, 36.26], [-0.31, 7.44, 35.92], [6.63, 7.44, 35.9], [1.66, 7.28, 35.2], [-0.16, 12.54, 35.23], [-0.46, 2.34, 35.23], [-2.28, 7.59, 35.2], [-2.36, 10.9, 35.1], [1.74, 3.97, 35.1], [3.24, 9.54, 35.1], [-3.86, 5.33, 35.1], [-5.44, 7.58, 34.73], [-0.16, 9.29, 34.75], [4.82, 7.29, 34.73], [-0.46, 5.59, 34.75], [4.89, 9.22, 33.82], [1.42, 12.79, 33.82], [-2.05, 9.22, 33.82], [1.42, 5.66, 33.82], [-2.29, 5.91, 33.81], [5.14, 5.4, 33.83], [1.67, 8.97, 33.81], [1.18, 2.35, 33.83], [1.35, 10.86, 32.91], [-3.93, 9.16, 32.89], [-1.97, 4.02, 32.91], [3.31, 5.72, 32.89], [-1.73, 7.54, 32.54], [1.11, 7.34, 32.54], [-0.39, 1.77, 32.54], [-0.22, 13.11, 32.54], [1.19, 4.03, 32.44], [-3.92, 5.9, 32.41], [3.31, 8.97, 32.41], [-1.81, 10.85, 32.44], [3.16, 3.86, 31.76], [3.15, 11.03, 31.74], [-0.06, 11.27, 31.39], [2.89, 7.2, 31.37], [-0.55, 3.64, 31.39], [-3.54, 7.7, 31.35], [-0.31, 0.34, 31.01], [-0.3, 7.4, 31.01], [-5.3, 7.3, 30.31], [-0.16, 5.39, 30.38], [-0.43, 9.45, 30.41], [4.65, 7.61, 30.14], [-2.36, 3.8, 30.25], [1.71, 11.14, 30.23], [-3.68, 9.55, 30.28], [3.07, 5.33, 30.33], [1.51, 7.61, 29.9], [-0.17, 2.2, 29.88], [-2.12, 7.29, 29.83], [-0.49, 12.74, 29.91], [-1.98, 9.23, 29.03], [1.42, 5.6, 28.86], [-2.11, 2.3, 28.98], [1.32, 12.78, 28.96], [4.52, 5.81, 29.06], [-1.64, 5.39, 28.83], [1.65, 2.0, 28.94], [1.17, 9.44, 28.97], [1.58, 3.73, 28.03], [2.98, 9.35, 28.14], [-1.92, 11.17, 28.11], [-3.63, 5.61, 28.08], [-5.78, 7.4, 27.58], [-0.37, 8.97, 27.67], [-0.16, 6.05, 27.74], [1.11, 11.3, 27.5], [3.08, 5.87, 27.73], [-3.51, 9.02, 27.69], [-1.89, 3.69, 27.55], [3.14, 10.93, 27.0], [3.33, 4.01, 26.89], [-3.92, 7.28, 27.06], [-0.6, 10.58, 26.57], [-2.21, 10.65, 25.49]], "relaxed_positions_A": [[4.62, 7.13, 6.85], [-0.24, 8.31, 7.51], [-0.24, 13.1, 7.51], [2.18, 7.13, 8.32], [5.69, 7.13, 8.14], [4.69, 5.93, 8.87], [-2.26, 8.33, 8.87], [0.15, 3.57, 8.97], [6.65, 7.14, 9.59], [2.2, 4.74, 9.51], [2.19, 2.39, 9.51], [-2.22, 10.7, 10.29], [1.2, 3.57, 10.25], [0.26, 2.37, 11.01], [0.26, 4.76, 11.01], [2.46, 7.13, 11.01], [2.27, 3.57, 11.57], [-2.48, 8.31, 11.68], [4.46, 5.95, 11.69], [6.92, 7.13, 12.35], [3.47, 7.13, 12.38], [2.47, 5.94, 13.06], [-4.47, 8.32, 13.06], [-2.16, 10.7, 13.06], [4.47, 7.13, 13.75], [-0.16, 11.88, 13.75], [-0.16, 9.51, 13.75], [2.31, 3.57, 14.44], [-1.16, 10.7, 14.44], [-2.16, 9.51, 15.12], [-2.16, 11.88, 15.12], [0.16, 7.13, 15.12], [-0.16, 10.7, 15.81], [-4.78, 8.32, 15.81], [2.16, 5.94, 15.81], [4.63, 7.13, 16.49], [1.16, 7.13, 16.49], [0.16, 5.94, 17.18], [0.16, 1.19, 17.18], [2.47, 3.57, 17.18], [2.16, 7.13, 17.87], [4.47, 4.75, 17.87], [-2.47, 9.51, 17.87], [0.0, 10.7, 18.55], [3.47, 3.57, 18.55], [-4.47, 9.51, 19.24], [2.47, 4.75, 19.24], [4.78, 7.13, 19.24], [-2.47, 10.7, 19.92], [-0.16, 8.32, 19.93], [-0.16, 13.07, 19.93], [2.29, 7.09, 20.72], [5.78, 7.11, 20.62], [4.79, 5.93, 21.28], [-2.18, 8.33, 21.25], [0.11, 3.63, 21.36], [6.81, 7.1, 21.97], [2.1, 4.76, 22.12], [2.05, 2.38, 22.08], [-2.48, 10.75, 23.01], [1.07, 3.58, 22.76], [0.03, 2.38, 23.37], [0.08, 4.75, 23.45], [2.95, 7.1, 23.33], [1.98, 3.48, 24.16], [-2.02, 8.15, 23.75], [5.04, 6.11, 23.93], [-6.67, 7.36, 24.86], [-3.08, 7.08, 24.36], [3.01, 5.65, 25.14], [-4.05, 8.3, 25.08], [-2.17, 7.08, 25.82], [-2.32, 7.13, 6.85], [-0.24, 1.18, 7.51], [-0.24, 5.97, 7.51], [-4.76, 7.13, 8.32], [-1.25, 7.13, 8.14], [-2.25, 5.93, 8.87], [4.68, 8.33, 8.87], [0.15, 10.7, 8.97], [-0.28, 7.14, 9.59], [2.2, 11.87, 9.51], [2.19, 9.52, 9.51], [-2.22, 3.57, 10.29], [1.2, 10.7, 10.25], [0.26, 9.5, 11.01], [0.26, 11.89, 11.01], [-4.48, 7.13, 11.01], [2.27, 10.7, 11.57], [4.46, 8.31, 11.68], [-2.48, 5.95, 11.69], [-0.01, 7.13, 12.35], [-3.47, 7.13, 12.38], [-4.47, 5.94, 13.06], [2.47, 8.32, 13.06], [-2.16, 3.57, 13.06], [-2.47, 7.13, 13.75], [-0.16, 4.75, 13.75], [-0.16, 2.38, 13.75], [2.31, 10.7, 14.44], [-1.16, 3.57, 14.44], [-2.16, 2.38, 15.12], [-2.16, 4.75, 15.12], [-6.78, 7.13, 15.12], [-0.16, 3.57, 15.81], [2.16, 8.32, 15.81], [-4.78, 5.94, 15.81], [-2.31, 7.13, 16.49], [-5.78, 7.13, 16.49], [0.16, 13.07, 17.18], [0.16, 8.32, 17.18], [2.47, 10.7, 17.18], [-4.78, 7.13, 17.87], [-2.47, 4.75, 17.87], [4.47, 9.51, 17.87], [0.0, 3.57, 18.55], [3.47, 10.7, 18.55], [2.47, 9.51, 19.24], [-4.47, 4.75, 19.24], [-2.16, 7.13, 19.24], [-2.47, 3.57, 19.92], [-0.16, 1.19, 19.93], [-0.16, 5.94, 19.93], [-4.62, 7.2, 20.54], [-1.16, 7.14, 20.63], [-2.18, 5.94, 21.27], [4.79, 8.31, 21.3], [0.07, 10.56, 22.54], [-0.16, 7.13, 21.97], [2.1, 11.78, 22.76], [2.12, 9.41, 22.8], [-2.33, 3.49, 22.6], [1.3, 10.6, 23.66], [0.53, 9.47, 24.68], [0.49, 11.8, 24.57], [-4.14, 7.08, 23.09], [2.63, 10.63, 24.8], [4.74, 8.45, 24.24], [-2.24, 5.74, 23.91], [0.46, 6.8, 25.56], [3.87, 7.05, 24.74], [-4.19, 6.03, 25.27], [2.79, 8.0, 25.55], [4.92, 6.98, 26.09], [5.03, 7.58, 46.9], [0.02, 3.98, 45.7], [3.51, 7.7, 45.74], [-0.36, 7.48, 45.39], [6.42, 7.29, 45.53], [1.66, 6.92, 45.27], [-0.37, 12.52, 44.88], [-0.62, 2.38, 44.95], [-2.24, 7.63, 44.92], [1.67, 3.85, 44.84], [3.17, 9.35, 44.76], [-3.91, 5.16, 44.73], [-5.72, 7.56, 44.44], [-0.15, 9.08, 44.35], [4.82, 7.31, 44.24], [-0.54, 5.54, 44.68], [4.8, 9.3, 43.46], [1.43, 12.74, 43.77], [-2.04, 9.01, 43.46], [1.5, 5.59, 43.56], [-2.5, 5.85, 43.71], [5.25, 5.48, 43.4], [1.66, 9.08, 43.45], [1.17, 2.18, 43.55], [1.3, 10.85, 42.6], [-3.95, 9.1, 42.61], [-1.98, 4.05, 42.62], [3.29, 5.67, 42.64], [-1.74, 7.51, 42.24], [1.12, 7.28, 42.35], [-0.44, 1.78, 42.25], [-0.22, 13.1, 42.19], [1.19, 4.01, 42.19], [-3.97, 5.92, 42.14], [3.26, 9.02, 42.06], [-1.83, 10.82, 42.33], [3.13, 3.83, 41.47], [-3.8, 3.96, 41.46], [-0.07, 11.26, 41.11], [2.89, 7.18, 41.11], [-0.57, 3.62, 41.12], [-3.57, 7.64, 41.11], [-0.32, 0.31, 40.76], [-0.32, 7.41, 40.76], [-5.29, 7.28, 40.06], [-0.18, 5.4, 40.09], [-0.48, 9.47, 40.09], [4.64, 7.59, 40.06], [-2.38, 3.77, 39.96], [1.72, 11.1, 39.96], [-3.71, 9.54, 39.96], [3.06, 5.33, 39.96], [1.48, 7.58, 39.59], [-0.17, 2.15, 39.61], [-2.14, 7.29, 39.59], [-0.48, 12.72, 39.61], [-2.06, 9.22, 38.68], [1.41, 5.65, 38.68], [4.87, 9.22, 38.68], [1.4, 12.78, 38.68], [4.63, 5.91, 38.67], [-1.82, 5.39, 38.7], [1.65, 1.83, 38.67], [1.16, 9.48, 38.7], [1.33, 3.72, 37.78], [2.99, 9.15, 37.76], [-1.99, 11.15, 37.78], [-3.64, 5.72, 37.76], [5.19, 7.53, 37.41], [-5.85, 7.33, 37.41], [-0.41, 8.9, 37.4], [-0.24, 5.97, 37.4], [1.17, 11.16, 37.31], [2.99, 5.9, 37.28], [-3.65, 8.97, 37.28], [-1.82, 3.71, 37.31], [3.14, 11.0, 36.59], [3.14, 3.87, 36.61], [-0.09, 4.13, 36.24], [-4.04, 7.18, 36.25], [-0.57, 10.74, 36.24], [3.38, 7.7, 36.25], [-0.33, 7.44, 35.91], [6.61, 7.43, 35.89], [1.64, 7.28, 35.19], [-0.18, 12.53, 35.21], [-0.48, 2.34, 35.21], [-2.3, 7.59, 35.19], [-2.38, 10.9, 35.09], [1.72, 3.97, 35.09], [3.22, 9.54, 35.09], [-3.88, 5.33, 35.09], [-5.46, 7.58, 34.72], [-0.17, 9.28, 34.74], [4.8, 7.29, 34.72], [-0.48, 5.59, 34.74], [4.87, 9.22, 33.81], [1.41, 12.78, 33.81], [-2.07, 9.22, 33.81], [1.4, 5.65, 33.81], [-2.31, 5.91, 33.8], [5.12, 5.39, 33.82], [1.65, 8.96, 33.8], [1.16, 2.34, 33.82], [1.33, 10.85, 32.9], [-3.95, 9.15, 32.88], [-1.99, 4.01, 32.9], [3.29, 5.72, 32.88], [-1.75, 7.53, 32.53], [1.09, 7.33, 32.53], [-0.41, 1.76, 32.53], [-0.24, 13.1, 32.53], [1.17, 4.02, 32.43], [-3.94, 5.9, 32.4], [3.29, 8.97, 32.4], [-1.82, 10.84, 32.43], [3.14, 3.86, 31.76], [3.13, 11.02, 31.73], [-0.08, 11.27, 31.39], [2.88, 7.19, 31.37], [-0.57, 3.63, 31.39], [-3.56, 7.69, 31.35], [-0.33, 0.33, 31.0], [-0.32, 7.39, 31.01], [-5.31, 7.3, 30.28], [-0.18, 5.38, 30.37], [-0.45, 9.45, 30.4], [4.63, 7.61, 30.13], [-2.37, 3.79, 30.24], [1.69, 11.14, 30.21], [-3.7, 9.55, 30.26], [3.06, 5.32, 30.31], [1.49, 7.59, 29.88], [-0.19, 2.19, 29.86], [-2.14, 7.28, 29.81], [-0.51, 12.74, 29.88], [-1.99, 9.23, 29.03], [1.41, 5.59, 28.87], [-2.12, 2.29, 28.97], [1.31, 12.77, 28.95], [4.5, 5.81, 29.05], [-1.67, 5.38, 28.84], [1.63, 1.99, 28.93], [1.16, 9.43, 28.97], [1.57, 3.72, 28.01], [2.97, 9.36, 28.12], [-1.94, 11.16, 28.09], [-3.65, 5.6, 28.08], [-5.79, 7.4, 27.55], [-0.37, 8.96, 27.65], [-0.18, 6.04, 27.75], [1.1, 11.31, 27.46], [3.05, 5.87, 27.69], [-3.52, 9.02, 27.68], [-1.9, 3.68, 27.52], [3.13, 10.93, 26.98], [3.31, 3.99, 26.89], [-3.91, 7.27, 27.06], [-0.61, 10.58, 26.58], [-2.22, 10.68, 25.48]], "largest_force_eV_per_A": 0.162}, "notes_on_the_results": {"warnings": ["Sc₂O₃'s bare levels, and so the dipole, are those of its partly filled plane, and may be far from a real surface's. So may the line-up, where the crystals hardly bond.", "The joined cell has rearranged, moving an atom of F in BaSiF₆ by 1.4 Å, and another search could end elsewhere."]}, "run_times": ["structure search with the learned potential PET-MAD and D3 (304 atoms): 1,272 s on 16 vCPUs (AMD EPYC).", "r²SCAN+rVV10 potentials and edges of a bulk crystal in our DFT code, 2 runs (8 to 40 atoms): 7 to 10 s each on 16 vCPUs (Intel Xeon).", "HSE06 band edges of a bulk crystal in our DFT code (8 atoms): 8 s on 16 vCPUs (AMD EPYC).", "HSE06 band edges of a bulk crystal in our DFT code (40 atoms): 41 s on 60 vCPUs (AMD EPYC).", "r²SCAN+rVV10 relaxation of a slab in our DFT code, 3 runs (144 to 304 atoms): 159 to 3,118 s each on 16 vCPUs (Intel Xeon).", "r²SCAN+rVV10 single point of a slab in our DFT code, 3 runs (144 to 304 atoms): 68 to 447 s each on 16 vCPUs (Intel Xeon)."]}